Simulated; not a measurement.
{"series": "Pairs of Mg on a site of Ga with a defect on a site of N in wurtzite GaN, at the charge -1", "what_changes": "the partner", "about": "These values are gathered from the members' own records, and the series may have further members that aren't given here. A pair of members is compared in the methods that have both. The methods disagree on it if two put it in opposite orders, each by more than any stated margin, and it's otherwise too close to tell if one is within that margin. Signs are counted likewise. A percentage is null where the mean size is within the margin. Agreement between methods doesn't show that they're right.", "quantities": [{"quantity": "the relaxation volume with the Fermi level tied to the valence band's edge, in Å³", "methods_and_checks": ["Plane-wave PAW DFT, from supercells' stresses, with each method on its own lattice. Against measurements, and as a share of their mean size, HSE06 missed the volumes of 12 dopants in Si, Ge, GaAs and diamond by 20% on average, the pressure shifts of 16 levels in Si, Ge, GaAs and InP by 19%, and the traceless dipoles of 6 defects in Si and diamond by 26%, with every clear sign right. Most of those levels' shifts are largely the band's own. No other host was checked, and so no oxide or nitride."], "members": [{"member": "As on a site of N", "note": "In the search this pair lay above its separated parts at every Fermi level, so it isn't bound, and would last only while they can't move.", "HSE06": 19.3, "DD-r²SCAN": 19.0, "r²SCAN": 19.1}, {"member": "F on a site of N", "HSE06": 7.4, "DD-r²SCAN": 7.0, "r²SCAN": 7.1}, {"member": "P on a site of N", "note": "In the search this pair lay above its separated parts at every Fermi level, so it isn't bound, and would last only while they can't move.", "HSE06": 16.8, "DD-r²SCAN": 16.6, "r²SCAN": 16.6}], "agreement": {"margin": 0.7, "all methods": {"on_each_member's_sign": {"agree": 3, "disagree": 0}, "on_each_pair's_order": {"agree": 3, "disagree": 0}}, "DD-r²SCAN against HSE06": {"on_each_member's_sign": {"agree": 3, "disagree": 0}, "on_each_pair's_order": {"agree": 3, "disagree": 0}, "mean_difference": -0.3, "mean_absolute_difference_as_percent_of_the_mean_size": 2.1, "mean_absolute_difference_in_changes_between_members_as_percent_of_their_mean_size": 1.7}, "r²SCAN against HSE06": {"on_each_member's_sign": {"agree": 3, "disagree": 0}, "on_each_pair's_order": {"agree": 3, "disagree": 0}, "mean_difference": -0.233, "mean_absolute_difference_as_percent_of_the_mean_size": 1.6, "mean_absolute_difference_in_changes_between_members_as_percent_of_their_mean_size": 0.8}}}]}